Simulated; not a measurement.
{"material": "R-3m RbErO₂(0001) on I4/mmm Ca₄As₂O(001)", "family": "junctions of semiconductors and insulators", "design": {"substrate": "Ca4As2O", "film": "RbErO2", "fit": 1}, "method": "One abrupt interface between two stoichiometric slabs in vacuum, at 0 K, with the film strained to the substrate. Indices are on the axes of each space group's standard setting. Each crystal was relaxed beforehand in r²SCAN+rVV10 in VASP. The learned potential PET-MAD ranked its faces and endings, and with D3 chose the arrangement, and but for magnetic metals and some other magnets set the film's thinning and inner displacements and each slab's far face, which DFT holds as they are. r²SCAN+rVV10 in our DFT code (PAW, 480 eV, dipole correction) relaxed up to 6 Å on each side of the interface, and the same atoms of each slab alone, for up to three pairs of endings. The values are those of the pair with the highest work of separation less the cost of its two cuts, which is the potential's less what the bare slabs gain in DFT. Band edges are those of the unstrained bulk crystals in HSE06, plus any spin–orbit shift from r²SCAN in VASP, lined up by the atoms' potentials in each slab's middle, and followed to the interface along any field there.", "check_against_measurements": {"summary": "The valence offsets were compared with published measurements on 103 pairs, whatever face was measured, and the conduction offsets on 40, many of them derived from measured gaps. They were 0.91 and 0.93 eV off (root mean square). Half of the valence offsets were within 0.38 eV, but 19 missed by over 1 eV, and the worst by 3.9 eV. Sorted afterwards, those with a face that is said to be made neutral by a partly filled plane, or with a warning of a field, did no better than predicting no change, and those with a gap of over 6 eV were about 1.2 eV off. The work and the dipole are unchecked. About a fifth of the library was added after this comparison: most of its magnets, ordered alloys and semimetals, every crystal of over 24 atoms, and those with Pr, Nd or a noble gas.", "properties": {"valence offset": {"bar": "missed, with a mean error in a change of 0.92 eV, against a bar of 0.35 and 1.76 for predicting no change", "least_change_taken_as_resolved": "0.95 eV"}, "conduction offset": {"bar": "missed, with a mean error in a change of 0.70 eV, against a bar of 0.35 and 1.42 for predicting no change", "least_change_taken_as_resolved": "0.95 eV"}}}, "known_limit": "Where our DFT code holds a lanthanide's 4f shell in the core, it uses pslibrary's PAW files with an added f projector. That projector was set by agreement with VASP, so a repeat in VASP isn't wholly independent. Our DFT code often warns that a k-mesh, which is shifted off Γ, lacks the crystal's symmetry. For 107 bulk crystals with that warning, the HSE06 gaps were within 0.1 eV of VASP's. Its effect on the slabs is untested.", "warnings": ["The 4f electrons of Er are held in the core, as for a trivalent atom, by pslibrary's PAW files with an added f projector that was set by agreement with VASP.", "Nothing tests how far the two crystals would react in time, or whether this interface could be grown. Other faces, endings or oxygen contents can give very different values."], "caution": "Some of these results are doubtful; see the notes after them.", "substrate": {"formula": "Ca4As2O", "space_group": "I4/mmm", "lattice_lengths_A": [4.53, 4.53, 15.358], "face": "(001)", "cells_in_the_ending": 1, "outer_planes_before_relaxing": "Ca, As at 0.5 Å, Ca₂O at 2.6 Å", "on_the_relaxed_bare_face": "each element's outermost atom lies at a depth of 0.0 Å for Ca, 0.4 Å for As and 2.5 Å for O", "hse06_gap_eV": 1.86, "r2scan_rvv10_gap_without_spin_orbit_coupling_eV": 1.55, "spin_orbit_coupling_included": true, "bare_ionisation_energy_eV": 3.91, "bare_electron_affinity_eV": 2.05}, "film": {"formula": "RbErO2", "space_group": "R-3m", "lattice_lengths_A": [3.425, 3.425, 19.4], "face": "(0001)", "cells_in_the_ending": 2, "outer_planes_before_relaxing": "Rb, O₂ at 2.1 Å", "on_the_relaxed_bare_face": "each element's outermost atom lies at a depth of 0.0 Å for Rb, 1.8 Å for O and 2.8 Å for Er", "note": "The lattice lengths are the unstrained crystal's, and the bare levels the strained film's.", "hse06_gap_eV": 5.09, "r2scan_rvv10_gap_without_spin_orbit_coupling_eV": 4.09, "spin_orbit_coupling_included": true, "bare_ionisation_energy_eV": 2.34, "bare_electron_affinity_eV": -2.75}, "fit": "12 cells of RbErO₂(0001) on 6 of Ca₄As₂O(001), with [11-20] along [2-10], in 123.1 Å² and 270 atoms; the film is strained by +4.0% and −2.9% in the plane and −0.3% along its normal", "values": {"valence_offset_eV": 1.07, "conduction_offset_eV": 4.3, "work_of_separation_J_per_m2": 0.16, "shortest_distance_across_A": 3.71, "interface_dipole_eV": -0.5, "alignment": "staggered (type II), with the lower conduction edge in Ca₄As₂O and the higher valence edge in RbErO₂"}, "standard_errors": {"valence_offset_eV": 0.2, "conduction_offset_eV": 0.2, "interface_dipole_eV": 0.2}, "definitions": {"valence_offset_eV": "The film's valence edge less the substrate's.", "conduction_offset_eV": "The film's conduction edge less the substrate's.", "work_of_separation_J_per_m2": "The energy to part the interface into two relaxed slabs, with the film still strained.", "shortest_distance_across_A": "The shortest distance between an atom of the substrate and one of the film.", "interface_dipole_eV": "How far joining raises the film's levels against the substrate's, from where a common vacuum level puts them.", "standard_errors": "Rough allowances for tied endings, a field in a slab, charge in r²SCAN's bands or a semimetal's gap on the k-mesh. They aren't statistical, and leave out the method's own error."}, "search": ["the learned potential PET-MAD, with D3's dispersion, relaxed 32 placings, and has a work of separation of 0.27 J/m² for this one", "Ca₄As₂O ends, before relaxing and in one cell of its face, in Ca, As at 0.5 Å, Ca₂O at 2.6 Å", "RbErO₂(0001) is made neutral by a partly filled outer plane, and ends, before relaxing and in 2 cells of its face, in Rb, O₂ at 2.1 Å", "the potential has no spin, and was given Y in place of Er"], "other_endings": [], "bonding": "shortest distance across 3.71 Å (Rb–Ca, the film's atom first); contacts within 1.17 times their covalent radii and 0.7 Å of both atoms' shortest: Rb–Ca 6.5 per nm² at 3.71–4.58 Å, Rb–As 1.6 per nm² at 3.90–3.93 Å", "structure": {"cell_A": [[4.53, 9.061, 0.0], [-9.061, 9.061, 0.0], [0.0, 0.0, 56.0]], "symbols": "Ca As Ca Ca O As Ca Ca As Ca Ca O As Ca Ca As Ca Ca O As Ca Ca As Ca Ca O As Ca Ca As Ca Ca O As Ca Ca As Ca Ca O As Ca Ca As Ca Ca O As Ca Ca As Ca Ca O As Ca Ca As Ca Ca O As Ca Ca As Ca Ca O As Ca Ca As Ca Ca O As Ca Ca As Ca Ca O As Ca Ca As Ca Ca O As Ca Ca As Ca Ca O As Ca Ca As Ca Ca O As Ca Ca As Ca Ca O As Ca Ca As Ca Ca O As Ca Ca As Ca Ca O As Ca Rb O O Er Er O O Rb Rb O O Er Er O O Rb Rb O O Er Er O O Rb Rb O O Er Er O O Rb Rb O O Er Er O O Rb Rb O O Er Er O O Rb Rb O O Er Er O O Rb Rb O O Er Er O O Rb Rb O O Er Er O O Rb Rb O O Er Er O O Rb Rb O O Er Er O O Rb Rb O O Er Er O O Rb Rb O O Er Er O O Rb Rb O O Er Er O O Rb Rb O O Er Er O O Rb Rb O O Er Er O O Rb Rb O O Er Er O O Rb Rb O O Er Er O O Rb", "substrate_atoms": 126, "positions_from_the_learned_potential_A": [[-4.53, 4.53, 6.62], [-2.27, 6.79, 7.02], [-2.27, 4.53, 9.14], [-4.53, 6.8, 9.14], [-0.0, 13.59, 9.09], [-2.27, 6.8, 11.24], [-4.53, 4.53, 11.77], [-2.27, 6.8, 14.18], [-4.53, 4.53, 14.71], [-4.53, 6.8, 16.81], [-2.27, 4.53, 16.81], [-2.27, 6.8, 16.81], [-0.0, 9.06, 18.92], [-2.27, 6.8, 19.45], [-4.53, 4.53, 21.86], [-2.27, 6.8, 22.39], [-2.27, 4.53, 24.5], [-4.53, 6.8, 24.48], [-4.54, 4.54, 24.56], [-2.26, 6.81, 26.69], [0.09, 9.04, 26.91], [-4.53, 9.06, 6.62], [-2.27, 11.32, 7.02], [-2.27, 9.06, 9.14], [-4.53, 11.33, 9.14], [-4.53, 9.06, 9.09], [-2.27, 11.33, 11.24], [-4.53, 9.06, 11.77], [-2.27, 11.33, 14.18], [-4.53, 9.06, 14.71], [-4.53, 11.33, 16.81], [-2.27, 9.06, 16.81], [-2.27, 11.33, 16.81], [-0.0, 13.59, 18.92], [-2.27, 11.33, 19.45], [-4.53, 9.06, 21.86], [-2.27, 11.33, 22.39], [-2.26, 9.06, 24.49], [-4.53, 11.32, 24.48], [-4.53, 9.06, 24.58], [-2.23, 11.32, 26.67], [-0.07, 13.61, 26.93], [-4.53, 13.6, 6.62], [-2.27, 15.85, 7.02], [-2.27, 13.59, 9.14], [-4.53, 15.86, 9.14], [-4.53, 13.59, 9.09], [-2.27, 15.86, 11.24], [-4.53, 13.59, 11.77], [-6.8, 6.8, 14.18], [-4.53, 13.59, 14.71], [-4.53, 15.86, 16.81], [-2.27, 13.59, 16.81], [-6.8, 6.8, 16.81], [-4.53, 9.06, 18.92], [-6.8, 6.8, 19.45], [-4.53, 13.59, 21.86], [-6.8, 6.8, 22.39], [-2.26, 13.59, 24.43], [-4.53, 15.86, 24.48], [-4.52, 13.58, 24.56], [-2.29, 15.87, 26.68], [-4.51, 9.06, 26.98], [0.0, 0.0, 6.62], [-6.8, 11.32, 7.02], [-6.8, 9.06, 9.14], [-0.0, 2.27, 9.14], [4.53, 9.06, 9.09], [-6.8, 11.33, 11.24], [-9.06, 9.06, 11.77], [-6.8, 11.33, 14.18], [-9.06, 9.06, 14.71], [0.0, 2.27, 16.81], [-6.8, 9.06, 16.81], [-6.8, 11.33, 16.81], [-4.53, 13.59, 18.92], [-6.8, 11.33, 19.45], [-9.06, 9.06, 21.86], [-6.8, 11.33, 22.39], [-6.8, 9.06, 24.5], [0.0, 2.27, 24.48], [-0.01, 0.01, 24.55], [-6.8, 11.32, 26.7], [-4.44, 13.57, 26.92], [0.0, 4.53, 6.62], [2.26, 6.79, 7.02], [2.26, 4.53, 9.14], [-0.0, 6.8, 9.14], [-0.0, 4.53, 9.09], [2.27, 6.8, 11.24], [0.0, 4.53, 11.77], [2.27, 6.8, 14.18], [0.0, 4.53, 14.71], [0.0, 6.8, 16.81], [-6.8, 13.59, 16.81], [2.27, 6.8, 16.81], [4.53, 9.06, 18.92], [2.27, 6.8, 19.45], [0.0, 4.53, 21.86], [2.27, 6.8, 22.39], [-6.79, 13.6, 24.5], [0.0, 6.79, 24.47], [0.0, 4.53, 24.59], [2.28, 6.79, 26.66], [4.46, 9.08, 26.92], [0.0, 9.06, 6.62], [2.26, 11.32, 7.02], [2.26, 9.06, 9.14], [-0.0, 11.33, 9.14], [-0.0, 9.06, 9.09], [2.27, 11.33, 11.24], [0.0, 9.06, 11.77], [-2.27, 2.27, 14.18], [0.0, 9.06, 14.71], [0.0, 11.33, 16.81], [2.27, 9.06, 16.81], [-2.27, 2.27, 16.81], [-0.0, 4.53, 18.92], [-2.27, 2.27, 19.45], [0.0, 9.06, 21.86], [-2.27, 2.27, 22.39], [2.27, 9.06, 24.42], [0.0, 11.33, 24.48], [0.01, 9.05, 24.55], [2.25, 11.33, 26.66], [0.01, 4.53, 26.98], [0.93, 12.13, 49.38], [-2.04, 2.14, 47.44], [-0.8, 11.13, 47.54], [-1.03, 13.18, 46.45], [0.89, 10.15, 46.29], [0.71, 12.17, 45.17], [2.66, 9.12, 45.22], [-0.94, 11.13, 43.12], [2.46, 11.13, 43.12], [0.84, 10.13, 41.02], [-1.05, 13.15, 41.02], [2.58, 9.12, 39.9], [0.69, 12.14, 39.9], [-0.96, 11.12, 38.77], [2.44, 11.12, 38.77], [-1.07, 13.14, 36.67], [0.82, 10.12, 36.67], [0.66, 12.08, 34.66], [-2.8, 12.12, 34.6], [2.41, 11.07, 33.37], [-1.02, 11.09, 33.51], [-1.1, 13.04, 32.36], [0.66, 10.1, 32.28], [0.63, 12.02, 30.39], [-7.38, 9.11, 49.38], [-5.81, 8.18, 47.44], [-4.57, 17.17, 47.54], [-0.27, 1.1, 46.45], [-2.89, 16.19, 46.29], [-7.6, 9.15, 45.17], [-5.65, 6.1, 45.22], [-4.72, 17.17, 43.12], [-5.85, 8.11, 43.12], [-2.94, 16.17, 41.02], [-0.3, 1.07, 41.02], [-5.72, 6.09, 39.9], [-7.61, 9.12, 39.9], [-4.73, 17.16, 38.77], [-5.87, 8.1, 38.77], [-0.31, 1.06, 36.67], [-2.96, 16.16, 36.67], [-7.66, 9.07, 34.68], [2.49, 9.09, 34.61], [-5.9, 8.05, 33.38], [-4.8, 17.13, 33.5], [-0.35, 0.96, 32.36], [-3.11, 16.15, 32.29], [-7.65, 9.03, 30.4], [-2.09, 6.09, 49.38], [-0.53, 5.16, 47.44], [-3.82, 5.09, 47.54], [-4.05, 7.14, 46.45], [-2.13, 4.11, 46.29], [-2.31, 6.13, 45.17], [-0.36, 3.08, 45.22], [-3.96, 5.09, 43.12], [-0.56, 5.09, 43.12], [-2.18, 4.09, 41.02], [-4.07, 7.11, 41.02], [-0.44, 3.07, 39.9], [-2.33, 6.09, 39.9], [-3.98, 5.08, 38.77], [-0.58, 5.08, 38.77], [-4.09, 7.1, 36.67], [-2.2, 4.08, 36.67], [-2.37, 6.04, 34.67], [-5.82, 6.06, 34.61], [-0.62, 5.03, 33.36], [-4.04, 5.04, 33.5], [-4.15, 7.03, 32.39], [-2.35, 4.05, 32.3], [-2.58, 6.11, 30.42], [-5.86, 12.13, 49.38], [-4.3, 11.2, 47.44], [-7.59, 11.13, 47.54], [1.24, 4.12, 46.45], [-5.91, 10.15, 46.29], [-6.09, 12.17, 45.17], [-4.14, 9.12, 45.22], [-7.74, 11.13, 43.12], [-4.34, 11.13, 43.12], [-5.96, 10.13, 41.02], [1.21, 4.09, 41.02], [-4.21, 9.12, 39.9], [-6.1, 12.14, 39.9], [-7.75, 11.12, 38.77], [-4.36, 11.12, 38.77], [1.2, 4.08, 36.67], [-5.98, 10.12, 36.67], [-6.14, 12.08, 34.67], [-0.53, 3.04, 34.62], [-4.4, 11.08, 33.36], [-7.82, 11.08, 33.51], [1.14, 4.0, 32.4], [-6.13, 10.09, 32.3], [-6.41, 12.13, 30.42], [-0.58, 9.11, 49.38], [0.98, 8.18, 47.44], [-2.31, 8.11, 47.54], [-2.54, 10.16, 46.45], [-0.62, 7.13, 46.29], [-0.8, 9.15, 45.17], [1.15, 6.1, 45.22], [-2.45, 8.11, 43.12], [0.95, 8.11, 43.12], [-0.67, 7.11, 41.02], [-2.56, 10.13, 41.02], [1.07, 6.09, 39.9], [-0.82, 9.12, 39.9], [-2.47, 8.1, 38.77], [0.93, 8.1, 38.77], [-2.58, 10.12, 36.67], [-0.69, 7.1, 36.67], [-0.85, 9.07, 34.67], [-4.31, 9.1, 34.63], [0.89, 8.06, 33.34], [-2.53, 8.07, 33.53], [-2.64, 10.03, 32.4], [-0.87, 7.09, 32.29], [-1.2, 9.19, 30.41], [-4.35, 15.15, 49.38], [-2.79, 14.22, 47.44], [-6.08, 14.15, 47.54], [2.75, 7.14, 46.45], [-4.4, 13.17, 46.29], [-4.58, 15.19, 45.17], [-2.63, 12.14, 45.22], [-6.23, 14.15, 43.12], [-2.83, 14.15, 43.12], [-4.45, 13.15, 41.02], [2.72, 7.11, 41.02], [-2.7, 12.14, 39.9], [-4.59, 15.16, 39.9], [-6.24, 14.14, 38.77], [-2.85, 14.14, 38.77], [2.71, 7.1, 36.67], [-4.47, 13.14, 36.67], [-4.62, 15.11, 34.66], [0.98, 6.08, 34.62], [-2.88, 14.09, 33.33], [-6.31, 14.11, 33.52], [2.65, 7.01, 32.39], [-4.64, 13.13, 32.28], [-4.93, 15.23, 30.4]], "relaxed_positions_A": [[-4.53, 4.53, 6.62], [-2.27, 6.79, 7.02], [-2.27, 4.53, 9.14], [-4.53, 6.8, 9.14], [-0.0, 13.59, 9.09], [-2.27, 6.8, 11.24], [-4.53, 4.53, 11.77], [-2.27, 6.8, 14.18], [-4.53, 4.53, 14.71], [-4.53, 6.8, 16.81], [-2.27, 4.53, 16.81], [-2.27, 6.8, 16.81], [0.0, 9.06, 18.92], [-2.27, 6.8, 19.45], [-4.53, 4.53, 21.86], [-2.27, 6.8, 22.39], [-2.27, 4.53, 24.54], [-4.53, 6.8, 24.51], [-4.54, 4.54, 24.57], [-2.26, 6.8, 26.65], [0.07, 9.04, 27.01], [-4.53, 9.06, 6.62], [-2.27, 11.32, 7.02], [-2.27, 9.06, 9.14], [-4.53, 11.33, 9.14], [-4.53, 9.06, 9.09], [-2.27, 11.33, 11.24], [-4.53, 9.06, 11.77], [-2.27, 11.33, 14.18], [-4.53, 9.06, 14.71], [-4.53, 11.33, 16.81], [-2.27, 9.06, 16.81], [-2.27, 11.33, 16.81], [0.0, 13.59, 18.92], [-2.27, 11.33, 19.45], [-4.53, 9.06, 21.86], [-2.27, 11.33, 22.39], [-2.26, 9.06, 24.53], [-4.53, 11.32, 24.51], [-4.53, 9.06, 24.59], [-2.25, 11.32, 26.63], [-0.08, 13.61, 27.01], [-4.53, 13.6, 6.62], [-2.27, 15.85, 7.02], [-2.27, 13.59, 9.14], [-4.53, 15.86, 9.14], [-4.53, 13.59, 9.09], [-2.27, 15.86, 11.24], [-4.53, 13.59, 11.77], [-6.8, 6.8, 14.18], [-4.53, 13.59, 14.71], [-4.53, 15.86, 16.81], [-2.27, 13.59, 16.81], [-6.8, 6.8, 16.81], [-4.53, 9.06, 18.92], [-6.8, 6.8, 19.45], [-4.53, 13.59, 21.86], [-6.8, 6.8, 22.39], [-2.26, 13.59, 24.47], [-4.53, 15.86, 24.51], [-4.52, 13.59, 24.57], [-2.28, 15.86, 26.63], [-4.53, 9.06, 27.07], [0.0, 0.0, 6.62], [-6.8, 11.32, 7.02], [-6.8, 9.06, 9.14], [-0.0, 2.27, 9.14], [4.53, 9.06, 9.09], [-6.8, 11.33, 11.24], [-9.06, 9.06, 11.77], [-6.8, 11.33, 14.18], [-9.06, 9.06, 14.71], [0.0, 2.27, 16.81], [-6.8, 9.06, 16.81], [-6.8, 11.33, 16.81], [-4.53, 13.59, 18.92], [-6.8, 11.33, 19.45], [-9.06, 9.06, 21.86], [-6.8, 11.33, 22.39], [-6.8, 9.06, 24.53], [-0.0, 2.27, 24.51], [-0.01, 0.0, 24.57], [-6.8, 11.32, 26.66], [-4.45, 13.57, 27.01], [0.0, 4.53, 6.62], [2.26, 6.79, 7.02], [2.26, 4.53, 9.14], [-0.0, 6.8, 9.14], [-0.0, 4.53, 9.09], [2.27, 6.8, 11.24], [0.0, 4.53, 11.77], [2.27, 6.8, 14.18], [0.0, 4.53, 14.71], [0.0, 6.8, 16.81], [-6.8, 13.59, 16.81], [2.27, 6.8, 16.81], [4.53, 9.06, 18.92], [2.27, 6.8, 19.45], [0.0, 4.53, 21.86], [2.27, 6.8, 22.39], [-6.79, 13.59, 24.54], [0.0, 6.79, 24.51], [0.0, 4.53, 24.59], [2.28, 6.79, 26.63], [4.46, 9.08, 27.01], [0.0, 9.06, 6.62], [2.26, 11.32, 7.02], [2.26, 9.06, 9.14], [-0.0, 11.33, 9.14], [-0.0, 9.06, 9.09], [2.27, 11.33, 11.24], [0.0, 9.06, 11.77], [-2.27, 2.27, 14.18], [0.0, 9.06, 14.71], [0.0, 11.33, 16.81], [2.27, 9.06, 16.81], [-2.27, 2.27, 16.81], [0.0, 4.53, 18.92], [-2.27, 2.27, 19.45], [0.0, 9.06, 21.86], [-2.27, 2.27, 22.39], [2.27, 9.06, 24.47], [0.0, 11.33, 24.52], [0.01, 9.06, 24.57], [2.25, 11.33, 26.63], [0.0, 4.53, 27.08], [0.91, 12.11, 49.35], [-2.06, 2.13, 47.41], [-0.82, 11.12, 47.51], [-1.05, 13.17, 46.42], [0.86, 10.13, 46.26], [0.69, 12.16, 45.14], [2.63, 9.11, 45.19], [-0.96, 11.11, 43.09], [2.43, 11.11, 43.09], [0.81, 10.11, 40.99], [-1.07, 13.14, 40.99], [2.56, 9.1, 39.87], [0.67, 12.12, 39.87], [-0.98, 11.1, 38.74], [2.42, 11.1, 38.74], [-1.09, 13.13, 36.64], [0.8, 10.11, 36.64], [0.66, 12.08, 34.57], [-2.8, 12.12, 34.52], [2.41, 11.06, 33.35], [-1.03, 11.1, 33.5], [-1.1, 13.04, 32.35], [0.66, 10.11, 32.26], [0.57, 12.06, 30.48], [-7.4, 9.09, 49.35], [-5.84, 8.17, 47.41], [-4.6, 17.16, 47.51], [-0.29, 1.09, 46.42], [-2.91, 16.17, 46.26], [-7.62, 9.14, 45.14], [-5.67, 6.09, 45.19], [-4.74, 17.15, 43.09], [-5.87, 8.09, 43.09], [-2.96, 16.16, 40.99], [-0.32, 1.05, 40.99], [-5.75, 6.08, 39.87], [-7.63, 9.1, 39.87], [-4.76, 17.14, 38.74], [-5.89, 8.08, 38.74], [-0.34, 1.05, 36.64], [-2.98, 16.15, 36.64], [-7.65, 9.07, 34.58], [2.49, 9.1, 34.52], [-5.9, 8.04, 33.36], [-4.8, 17.13, 33.5], [-0.35, 0.97, 32.35], [-3.12, 16.15, 32.27], [-7.75, 9.08, 30.5], [-2.11, 6.07, 49.35], [-0.55, 5.15, 47.41], [-3.84, 5.08, 47.51], [-4.07, 7.13, 46.42], [-2.16, 4.09, 46.26], [-2.33, 6.12, 45.14], [-0.39, 3.07, 45.19], [-3.98, 5.07, 43.09], [-0.59, 5.07, 43.09], [-2.21, 4.07, 40.99], [-4.09, 7.09, 40.99], [-0.46, 3.06, 39.87], [-2.35, 6.08, 39.87], [-4.0, 5.06, 38.74], [-0.6, 5.06, 38.74], [-4.11, 7.09, 36.64], [-2.22, 4.07, 36.64], [-2.36, 6.04, 34.58], [-5.81, 6.07, 34.52], [-0.62, 5.03, 33.34], [-4.05, 5.04, 33.48], [-4.14, 7.02, 32.37], [-2.35, 4.06, 32.27], [-2.56, 6.09, 30.48], [-5.89, 12.11, 49.35], [-4.33, 11.19, 47.41], [-7.62, 11.12, 47.51], [1.22, 4.11, 46.42], [-5.93, 10.13, 46.26], [-6.11, 12.16, 45.14], [-4.16, 9.11, 45.19], [-7.76, 11.11, 43.09], [-4.36, 11.11, 43.09], [-5.98, 10.11, 40.99], [1.19, 4.07, 40.99], [-4.24, 9.1, 39.87], [-6.12, 12.12, 39.87], [-7.78, 11.1, 38.74], [-4.38, 11.1, 38.74], [1.17, 4.07, 36.64], [-6.0, 10.11, 36.64], [-6.14, 12.08, 34.57], [-0.53, 3.05, 34.52], [-4.4, 11.08, 33.35], [-7.83, 11.09, 33.49], [1.15, 4.0, 32.36], [-6.13, 10.1, 32.26], [-6.35, 12.13, 30.48], [-0.6, 9.09, 49.35], [0.96, 8.17, 47.41], [-2.33, 8.1, 47.51], [-2.56, 10.15, 46.42], [-0.65, 7.11, 46.26], [-0.82, 9.14, 45.14], [1.12, 6.09, 45.19], [-2.47, 8.09, 43.09], [0.92, 8.09, 43.09], [-0.7, 7.09, 40.99], [-2.58, 10.11, 40.99], [1.05, 6.08, 39.87], [-0.84, 9.1, 39.87], [-2.49, 8.08, 38.74], [0.91, 8.08, 38.74], [-2.6, 10.11, 36.64], [-0.71, 7.09, 36.64], [-0.85, 9.07, 34.58], [-4.31, 9.1, 34.53], [0.89, 8.05, 33.34], [-2.54, 8.06, 33.51], [-2.64, 10.03, 32.38], [-0.86, 7.1, 32.26], [-1.17, 9.17, 30.5], [-4.38, 15.13, 49.35], [-2.82, 14.21, 47.41], [-6.11, 14.14, 47.51], [2.73, 7.13, 46.42], [-4.42, 13.15, 46.26], [-4.6, 15.18, 45.14], [-2.65, 12.13, 45.19], [-6.25, 14.13, 43.09], [-2.85, 14.13, 43.09], [-4.47, 13.14, 40.99], [2.7, 7.09, 40.99], [-2.73, 12.12, 39.87], [-4.61, 15.14, 39.87], [-6.27, 14.12, 38.74], [-2.87, 14.12, 38.74], [2.68, 7.09, 36.64], [-4.49, 13.13, 36.64], [-4.62, 15.1, 34.57], [0.98, 6.08, 34.52], [-2.88, 14.09, 33.32], [-6.31, 14.11, 33.5], [2.65, 7.02, 32.38], [-4.63, 13.14, 32.26], [-4.91, 15.21, 30.48]], "largest_force_eV_per_A": 0.02}, "notes_on_the_results": {"warnings": ["Alone, the slab of RbErO₂ has states deep in its gap, as a face that isn't fully reconstructed does. Its bare levels, the dipole and the work may therefore be far from a real surface's, and so may the line-up where the crystals hardly bond.", "In r²SCAN's narrower gaps the two crystals' bands overlap, so charge that passes between them may make the offsets too small."]}, "run_times": ["structure search with the learned potential PET-MAD and D3 (270 atoms): 238 s on 16 vCPUs (AMD EPYC).", "r²SCAN+rVV10 potentials and edges of a bulk crystal in our DFT code, 2 runs (4 to 7 atoms): 5 s each on 16 vCPUs (AMD EPYC).", "HSE06 band edges of a bulk crystal in our DFT code (7 atoms): 9 s on 16 vCPUs (AMD EPYC).", "HSE06 band edges of a bulk crystal in our DFT code (4 atoms): 30 s on 16 vCPUs (Intel Xeon).", "r²SCAN+rVV10 relaxation of a slab in our DFT code, 2 runs (126 to 270 atoms): 157 to 2,515 s each on 16 vCPUs (Intel Xeon).", "r²SCAN+rVV10 single point of a slab in our DFT code, 2 runs (126 to 270 atoms): 103 to 1,048 s each on 16 vCPUs (Intel Xeon).", "r²SCAN+rVV10 relaxation of a slab in our DFT code (144 atoms): 1,604 s on 16 vCPUs (Intel Xeon).", "r²SCAN+rVV10 single point of a slab in our DFT code (144 atoms): 333 s on 16 vCPUs (Intel Xeon)."]}